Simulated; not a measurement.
{"material": "Fm-3m SnF₃(100) on I4/mmm Ba₂SnO₄(001)", "family": "junctions of semiconductors and insulators", "design": {"substrate": "Ba2SnO4", "film": "SnF3", "fit": 1}, "method": "One abrupt interface between two stoichiometric slabs in vacuum, at 0 K, with the film strained to the substrate. Indices are on the axes of each space group's standard setting. Each crystal was relaxed beforehand in r²SCAN+rVV10 in VASP. The learned potential PET-MAD ranked its faces and endings, and with D3 chose the arrangement, and but for magnetic metals and some other magnets set the film's thinning and inner displacements and each slab's far face, which DFT holds as they are. r²SCAN+rVV10 in our DFT code (PAW, 480 eV, dipole correction) relaxed up to 6 Å on each side of the interface, and the same atoms of each slab alone, for up to three pairs of endings. The values are those of the pair with the highest work of separation less the cost of its two cuts, which is the potential's less what the bare slabs gain in DFT. Band edges are those of the unstrained bulk crystals in HSE06, plus any spin–orbit shift from r²SCAN in VASP, lined up by the atoms' potentials in each slab's middle, and followed to the interface along any field there.", "check_against_measurements": {"summary": "The valence offsets were compared with published measurements on 103 pairs, whatever face was measured, and the conduction offsets on 40, many of them derived from measured gaps. They were 0.91 and 0.93 eV off (root mean square). Half of the valence offsets were within 0.38 eV, but 19 missed by over 1 eV, and the worst by 3.9 eV. Sorted afterwards, those with a face that is said to be made neutral by a partly filled plane, or with a warning of a field, did no better than predicting no change, and those with a gap of over 6 eV were about 1.2 eV off. The work and the dipole are unchecked. About a fifth of the library was added after this comparison: most of its magnets, ordered alloys and semimetals, every crystal of over 24 atoms, and those with Pr, Nd or a noble gas.", "properties": {"valence offset": {"bar": "missed, with a mean error in a change of 0.92 eV, against a bar of 0.35 and 1.76 for predicting no change", "least_change_taken_as_resolved": "0.95 eV"}, "conduction offset": {"bar": "missed, with a mean error in a change of 0.70 eV, against a bar of 0.35 and 1.42 for predicting no change", "least_change_taken_as_resolved": "0.95 eV"}}}, "known_limit": "Our DFT code often warns that a k-mesh, which is shifted off Γ, lacks the crystal's symmetry. For 107 bulk crystals with that warning, the HSE06 gaps were within 0.1 eV of VASP's. Its effect on the slabs is untested.", "warnings": ["Nothing tests how far the two crystals would react in time, or whether this interface could be grown. Other faces, endings or oxygen contents can give very different values."], "caution": "Some of these results are doubtful; see the notes after them.", "substrate": {"formula": "Ba2SnO4", "space_group": "I4/mmm", "lattice_lengths_A": [4.144, 4.144, 13.277], "face": "(001)", "cells_in_the_ending": 1, "outer_planes_before_relaxing": "BaO, SnO₂ at 2.1 Å", "on_the_relaxed_bare_face": "each element's outermost atom lies at a depth of 0.0 Å for O, 0.1 Å for Ba and 2.0 Å for Sn", "hse06_gap_eV": 4.42, "r2scan_rvv10_gap_without_spin_orbit_coupling_eV": 3.47, "spin_orbit_coupling_included": true, "bare_ionisation_energy_eV": 4.86, "bare_electron_affinity_eV": 0.44}, "film": {"formula": "SnF3", "space_group": "Fm-3m", "lattice_lengths_A": [8.683, 8.683, 8.683], "face": "(100)", "cells_in_the_ending": 1, "outer_planes_before_relaxing": "F, Sn₂F₄ at 2.0 Å", "on_the_relaxed_bare_face": "each element's outermost atom lies at a depth of 0.0 Å for F and 1.4 Å for Sn", "note": "The lattice lengths are the unstrained crystal's, and the bare levels the strained film's.", "hse06_gap_eV": 3.97, "r2scan_rvv10_gap_without_spin_orbit_coupling_eV": 3.2, "spin_orbit_coupling_included": true, "bare_ionisation_energy_eV": 8.21, "bare_electron_affinity_eV": 4.24}, "fit": "1 cell of SnF₃(100) on 2 of Ba₂SnO₄(001), with [01-1] along [1-10], in 34.3 Å² and 82 atoms; the film is strained by −4.5% and −4.5% in the plane and −0.4% along its normal", "values": {"valence_offset_eV": 0.82, "conduction_offset_eV": 0.37, "work_of_separation_J_per_m2": 1.25, "shortest_distance_across_A": 2.15, "interface_dipole_eV": 4.18, "alignment": "staggered (type II), with the lower conduction edge in Ba₂SnO₄ and the higher valence edge in SnF₃"}, "standard_errors": {}, "definitions": {"valence_offset_eV": "The film's valence edge less the substrate's.", "conduction_offset_eV": "The film's conduction edge less the substrate's.", "work_of_separation_J_per_m2": "The energy to part the interface into two relaxed slabs, with the film still strained.", "shortest_distance_across_A": "The shortest distance between an atom of the substrate and one of the film.", "interface_dipole_eV": "How far joining raises the film's levels against the substrate's, from where a common vacuum level puts them."}, "search": ["the learned potential PET-MAD, with D3's dispersion, relaxed 32 placings, and has a work of separation of 1.22 J/m² for this one", "Ba₂SnO₄ ends, before relaxing and in one cell of its face, in BaO, SnO₂ at 2.1 Å", "SnF₃ ends, before relaxing and in one cell of its face, in F, Sn₂F₄ at 2.0 Å"], "other_endings": [], "bonding": "shortest distance across 2.15 Å (Sn–O, the film's atom first); contacts within 1.17 times their covalent radii and 0.7 Å of both atoms' shortest: Sn–O 5.8 per nm² at 2.15–2.38 Å, F–Ba 23.3 per nm² at 2.64–2.80 Å", "structure": {"cell_A": [[4.144, 4.144, 0.0], [-4.144, 4.144, 0.0], [0.0, 0.0, 50.4]], "symbols": "O Ba Sn O O Ba O O Ba Sn O O Ba O O Ba Sn O O Ba O O Ba Sn O O Ba O O Ba Sn O O Ba O O Ba Sn O O Ba O F Sn Sn F F F F F F Sn Sn F F F F F F Sn Sn F F F F F F Sn Sn F F F F F F Sn Sn F F F F F", "substrate_atoms": 42, "positions_from_the_learned_potential_A": [[4.14, 4.15, 6.53], [-2.07, 6.22, 6.63], [4.14, 4.14, 8.57], [-2.07, 4.14, 8.57], [-0.0, 2.07, 8.57], [2.07, 2.07, 10.52], [-0.0, 0.0, 10.64], [2.07, 2.07, 13.14], [0.0, 0.0, 13.26], [2.07, 2.07, 15.21], [0.0, 2.07, 15.21], [-2.07, 4.14, 15.21], [4.14, 4.14, 17.15], [2.07, 2.07, 17.28], [-4.14, 4.15, 19.77], [-2.07, 6.21, 19.89], [0.0, 8.28, 21.83], [-2.08, 4.15, 21.85], [0.01, 2.06, 21.86], [-2.06, 6.21, 23.8], [-0.01, 8.25, 23.94], [-0.0, 4.15, 6.53], [-2.07, 2.07, 6.63], [-0.0, 4.14, 8.57], [2.07, 4.14, 8.57], [-0.0, 6.22, 8.57], [2.07, 6.22, 10.52], [-0.0, 4.15, 10.64], [-2.07, 2.07, 13.14], [0.0, 4.14, 13.26], [-2.07, 2.07, 15.21], [0.0, 6.22, 15.21], [2.07, 4.14, 15.21], [-0.0, 4.14, 17.15], [-2.07, 2.07, 17.28], [0.0, 4.13, 19.8], [-2.07, 2.07, 19.89], [0.0, 4.14, 21.86], [2.08, 4.13, 21.85], [-0.0, 6.22, 21.84], [-2.07, 2.08, 23.75], [-0.01, 4.15, 23.95], [-2.07, 5.87, 43.87], [-1.44, 6.49, 42.17], [-1.3, 2.46, 42.46], [2.47, 4.29, 42.57], [-1.24, 4.59, 41.52], [0.82, 2.29, 41.42], [0.5, 6.57, 42.66], [-0.86, 7.05, 40.37], [-1.86, 2.11, 40.37], [-1.86, 2.19, 38.35], [-1.86, 6.34, 38.35], [-2.39, 4.09, 38.36], [2.81, 4.44, 38.34], [0.39, 5.8, 38.33], [0.04, 2.72, 38.37], [-1.85, 2.2, 36.37], [-1.87, 6.32, 36.01], [-1.86, 6.33, 34.03], [-1.86, 2.19, 34.03], [1.75, 4.09, 34.03], [-1.33, 4.44, 34.02], [0.39, 1.66, 34.01], [0.04, 6.87, 34.04], [-1.85, 6.34, 32.05], [-1.87, 2.18, 31.68], [-1.86, 2.19, 29.7], [-1.86, 6.34, 29.71], [-2.39, 4.09, 29.71], [2.81, 4.44, 29.7], [0.39, 5.8, 29.69], [0.04, 2.72, 29.72], [-1.91, 2.2, 27.74], [0.74, 0.92, 27.6], [-0.02, 8.26, 26.08], [-0.02, 4.11, 26.29], [-0.06, 1.99, 25.52], [0.16, 6.28, 25.58], [-0.97, 7.2, 27.51], [-2.16, 4.1, 25.61], [2.15, 4.27, 25.6]], "relaxed_positions_A": [[4.14, 4.15, 6.53], [-2.07, 6.22, 6.63], [4.14, 4.14, 8.57], [-2.07, 4.14, 8.57], [-0.0, 2.07, 8.57], [2.07, 2.07, 10.52], [-0.0, 0.0, 10.64], [2.07, 2.07, 13.14], [0.0, 0.0, 13.26], [2.07, 2.07, 15.21], [0.0, 2.07, 15.21], [-2.07, 4.14, 15.21], [4.14, 4.14, 17.15], [2.07, 2.07, 17.28], [-4.14, 4.15, 19.77], [-2.07, 6.22, 19.9], [0.0, 8.29, 21.84], [-2.08, 4.15, 21.84], [0.02, 2.07, 21.84], [-2.06, 6.21, 23.81], [0.0, 8.28, 23.93], [-0.0, 4.15, 6.53], [-2.07, 2.07, 6.63], [-0.0, 4.14, 8.57], [2.07, 4.14, 8.57], [-0.0, 6.22, 8.57], [2.07, 6.22, 10.52], [-0.0, 4.15, 10.64], [-2.07, 2.07, 13.14], [0.0, 4.14, 13.26], [-2.07, 2.07, 15.21], [0.0, 6.22, 15.21], [2.07, 4.14, 15.21], [0.0, 4.14, 17.15], [-2.07, 2.07, 17.28], [0.0, 4.14, 19.8], [-2.07, 2.07, 19.9], [0.0, 4.15, 21.87], [2.08, 4.14, 21.84], [-0.0, 6.22, 21.83], [-2.06, 2.08, 23.76], [-0.01, 4.14, 23.93], [-2.16, 5.79, 43.89], [-1.53, 6.41, 42.19], [-1.39, 2.39, 42.49], [2.38, 4.21, 42.59], [-1.33, 4.51, 41.54], [0.73, 2.21, 41.44], [0.4, 6.5, 42.69], [-0.96, 6.97, 40.39], [-1.95, 2.04, 40.4], [-1.95, 2.11, 38.37], [-1.95, 6.26, 38.37], [-2.49, 4.01, 38.38], [2.72, 4.36, 38.37], [0.29, 5.72, 38.35], [-0.05, 2.65, 38.39], [-1.94, 2.12, 36.39], [-1.96, 6.25, 36.03], [-1.95, 6.26, 34.05], [-1.95, 2.11, 34.05], [1.66, 4.01, 34.06], [-1.42, 4.36, 34.04], [0.29, 1.58, 34.03], [-0.05, 6.79, 34.07], [-1.94, 6.27, 32.07], [-1.96, 2.1, 31.71], [-1.95, 2.11, 29.73], [-1.95, 6.26, 29.73], [-2.49, 4.01, 29.73], [2.72, 4.36, 29.72], [0.29, 5.72, 29.71], [-0.05, 2.65, 29.74], [-1.97, 2.13, 27.75], [0.78, 0.95, 27.57], [-0.01, 8.27, 26.08], [-0.01, 4.13, 26.31], [-0.07, 2.01, 25.53], [0.14, 6.27, 25.54], [-0.94, 7.23, 27.49], [-2.15, 4.09, 25.6], [2.14, 4.25, 25.57]], "largest_force_eV_per_A": 0.044}, "notes_on_the_results": {"warnings": ["In the slab of SnF₃, the elements' potentials have shifted from the bulk's by amounts that differ by 0.27 eV, and their mean places its edges.", "The joined cell has rearranged, moving an atom of F in SnF₃ by 4.1 Å, and another search could end elsewhere.", "Alone, the slab of SnF₃ has rearranged, moving an atom of F by 1.5 Å. Its bare levels are that slab's, and the work is measured against it.", "In the joined cell, through much of the slab of SnF₃, some distances between neighbours have changed by about 0.7 Å beyond any strain, so it may no longer have the structure that is named."]}, "run_times": ["structure search with the learned potential PET-MAD and D3 (82 atoms): 329 s on 16 vCPUs (AMD EPYC).", "r²SCAN+rVV10 potentials and edges of a bulk crystal in our DFT code, 2 runs (7 to 8 atoms): 5 s each on 16 vCPUs (AMD EPYC).", "HSE06 band edges of a bulk crystal in our DFT code, 2 runs (7 to 8 atoms): 7 to 8 s each on 16 vCPUs (AMD EPYC, Intel Xeon).", "r²SCAN+rVV10 relaxation of a slab in our DFT code, 3 runs (40 to 82 atoms): 36 to 425 s each on 16 vCPUs (AMD EPYC, Intel Xeon).", "r²SCAN+rVV10 single point of a slab in our DFT code, 3 runs (40 to 82 atoms): 14 to 92 s each on 16 vCPUs (AMD EPYC, Intel Xeon)."]}